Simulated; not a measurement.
{"reaction": "Ru(tmm)(CO)2 + SiHCl3 → RuH(SiCl3)(tmm)(CO)2", "what": "Oxidative addition in the gas: the metal inserts into the Si–H bond of SiHCl3.", "abbreviations": {"tmm": "trimethylenemethane, C4H6"}, "about": "One reaction of two uncharged molecules in the gas. The first is a precursor for atomic layer or chemical vapour deposition, a fragment of one or the product of its earlier exchanges, and the other a co-reactant, etchant, by-product or radical that it may meet. Such reactions run where doses overlap, and are only analogues of those on a surface. The reaction was listed by rule, so the same pair may react faster in another way, and its molecules may never have been made. Each is taken as a monomer, though some, such as BH3 and many of Al's, dimerise. Formulas show which atoms are joined, and no multiple bonds.", "method": {"program": "PySCF 2.15.1, in Gaussian basis sets with density fitting. Elements beyond Kr have scalar-relativistic core potentials, and lighter ones no relativity.", "search": "The learned potential OrbMol-v2 searched each molecule's shapes, conformers and spins. It sought the path from random guesses with the bonds half made, and by drawing the free molecules together, and followed each saddle down on both sides. Isomers of one complex are taken to interconvert freely.", "structures": "The lowest few forms of each molecule and the lowest path's saddles were relaxed in ωB97X-D3(BJ), in def2-TZVP with def2-SVP on C and H. So were that path's intermediates, and the reactants' complex and the deepest one where the potential binds them by over 34 kJ/mol, in one whole spin. That functional also gave the harmonic vibrations (by finite differences), the dipoles, the Mayer bond orders and the Hirshfeld charges, whose free atoms are spherical, spin-restricted Hartree–Fock ones.", "energies": "Single points on those structures in def2-TZVPD, with no counterpoise correction. ωB97M-V is the main method, and each molecule has the spin that is lowest in it. Open shells are unrestricted, and so is a singlet saddle, pair's complex or molecule with a partly filled d shell, where ωB97X-D3(BJ) finds that lower. Those states were tested for stability only in that functional, from which the others start. The d⁰ molecules of Cr, Ru and Os were tested too, unless a doubt says otherwise, but are taken as open shells only where all four functionals prefer that by 8 kJ/mol or more, since exact exchange favours it. Other singlet molecules are restricted and untested. r²SCAN has no exact exchange, and usually puts barriers too low. Spin–orbit coupling is left out, but for the levels of free O, OH and halogen atoms, which are from separate first-order PBE0 runs in our DFT code.", "thermal_terms": "Ideal gases at 1 bar, of rigid rotors with unscaled harmonic vibrations, each in one conformer. The entropy of modes under about 100 cm⁻¹ is damped by Grimme's formula. All the methods share these terms.", "rates": "Transition-state theory from the free reactants over each saddle, with Eckart's tunnelling. That is in series with their meeting, as hard spheres 5 Å across, and with the products' parting, by detailed balance with such a meeting (or for a single product, with its falling apart at kT/h). They're forward rates, in the limit of high pressure, with any complex in a steady state. An error of 10 kJ/mol changes one eightfold at 300 °C. The shared entropies' error can be tenfold too, and isn't in the spread."}, "known_errors": ["Against measurements on small molecules, ωB97M-V missed three of our five marks. Its reaction enthalpies are off by 7 kJ/mol on average (8%) in 27 cases with no transition metal, which passed, and by 20 (24%) in 14 with one, which missed. Its 16 rates of abstraction are off threefold on average, which passed. Its 12 other rates are off twentyfold, and their changes between like cases by 106%, which missed. The worst are its only two of transition metals: Ti(NMe2)4 with NH3 is ten million times too slow, for no known reason, and Fe(CO)4 with H2, which changes spin, 20,000 times too fast. Its 20 activation energies are off by 7 kJ/mol (42%), which missed. In that order CCSD(T), which lacks that Ti case, is off by 6%, 16%, elevenfold, eightfold and 21%. Four more cases have no calculated rate. Nearly all the rates are of silanes and germanes, and none is of Mo, W, Ru, Rh or Ir, nor of an exchange between centres, a silylation, an addition to an oxo or a transfer of O.", "In 47 random cases with a rate, most of them small, a separate search from other random starts gave one over ten times higher in 1 (2%), by 300,000 times, and over ten times lower in 2.", "DFT refines only the potential's lowest saddle for a stage, unless that fails. "], "molecules": {"Ru(tmm)(CO)2": {"spin": "singlet", "charges_e": ["Ru +0.34"], "dipole_D": 1.52, "symmetry_number": 1}, "SiHCl3": {"spin": "singlet", "reacting_bonds": ["Si–H 1.47 Å, order 0.94"], "charges_e": ["Si +0.35"], "dipole_D": 0.83, "symmetry_number": 3}, "RuH(SiCl3)(tmm)(CO)2": {"spin": "singlet", "reacting_bonds": ["Ru–Si 2.35 Å, order 0.76", "Ru–H 1.63 Å, order 0.52"], "charges_e": ["Ru +0.28"], "dipole_D": 4.48, "symmetry_number": 1}}, "the_parted_bond_in_the_product": "Si–H 1.79 Å, order 0.40", "reaction_enthalpy_at_298_K_kJ_mol": {"ωB97M-V": -132.4, "PW6B95-D3(BJ)": -119.2, "PBE0-D3(BJ)": -132.6, "r²SCAN-D4": -123.5, "range": "13.4 kJ/mol, 11% of their mean size", "signs": "agree"}, "of_which_zero_point_kJ_mol": 5.0, "reaction_entropy_at_298_K_J_mol_K": -181.8, "ωB97M-V_reaction_free_energy_at_1_bar_kJ_mol": {"100 °C": -63.8, "200 °C": -44.7, "300 °C": -25.7, "400 °C": -6.8}, "paths": [{"whole_spin": "singlet", "tries": 80, "path": "The lowest found. A lower one may exist.", "stages": [{"no_barrier": "On the potential the free reactants can fall together into the product with no barrier. ωB97X-D3(BJ) single points at 25 places on that approach, from +3 to -158 kJ/mol over those molecules in their lowest spins, show none over 4 kJ/mol, though one between two of them wouldn't show, and that functional and basis tend to bind more than ωB97M-V does."}], "lowest_complexes_found": [{"what": "the reactants' complex", "enthalpy_over_the_free_reactants_at_298_K_kJ_mol": {"ωB97M-V": -60.7, "PW6B95-D3(BJ)": -55.2, "PBE0-D3(BJ)": -59.2, "r²SCAN-D4": -57.9, "range": "5.5 kJ/mol, 9% of their mean size", "signs": "agree"}, "entropy_at_298_K_J_mol_K": -167.4, "parting": ["Si–H 1.46 Å, order 0.95"], "forming": ["Ru–Si 3.47 Å, order 0.04", "Ru–H 3.39 Å, order 0.00"], "other_bonds_between_the_two": ["Ru–Cl 2.52 Å, order 0.34"], "charge_on_the_first_reactants_atoms_e": -0.13}]}], "rates": {"no_saddle": "The methods enter only by the reaction's free energy, so their agreement says nothing of the rate's error.", "°C": [100, 200, 300, 400], "log10_rate_constant_cm3_per_molecule_and_s": {"hard spheres": [-9.6, -9.6, -9.5, -9.5]}, "ωB97M-V_log10_chance_per_collision": [0.0, 0.0, 0.0, 0.0], "ωB97M-V_limited_at_300_°C_by": "the reactants' meeting, so this is only a ceiling, and the need to line up can make the real rate far lower"}, "doubts": ["A single product has to lose its energy in collisions, so at a reactor's low pressure the rate can be far lower, or the product may fall apart in another way.", "Some of these results are doubtful; see the notes after them."], "notes_on_the_results": {"doubts": ["In ωB97X-D3(BJ) RuH(SiCl3)(tmm)(CO)2 has a singlet form at least 62 kJ/mol lower, in which a new C–H bond has formed, so it may not last.", "In the product the parted bond is only 0.32 Å longer than it was, so some of it remains, as a bridge or as in a σ complex."]}, "run_times": ["search over shapes, conformers and spins, with the learned potential OrbMol-v2, 3 runs (5 to 20 atoms): 15 to 149 s each on 4 vCPUs (AMD EPYC).", "ωB97X-D3(BJ) relaxations and vibrations, and single points in four functionals, in PySCF, 2 runs (5 to 15 atoms): 83 to 1,134 s each on 8 vCPUs (AMD EPYC, Intel Xeon).", "ωB97X-D3(BJ) relaxations and vibrations, and single points in four functionals, in PySCF (20 atoms): 6,518 s on 16 vCPUs (AMD EPYC).", "search for a reaction's path, with the learned potential OrbMol-v2 (20 atoms): 488 s on 16 vCPUs (AMD EPYC).", "ωB97X-D3(BJ) single points along a path, in PySCF (20 atoms): 1,735 s on 16 vCPUs (Intel Xeon).", "ωB97X-D3(BJ) relaxation of a complex, its vibrations, and single points in four functionals, in PySCF (20 atoms): 4,068 s on 16 vCPUs (AMD EPYC)."]}